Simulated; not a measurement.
{"series": "Pairs of F on a site of O with a defect on a site of Y in bixbyite Y2O3, at the charge +2", "what_changes": "the partner", "about": "These values are gathered from the members' own records, and the series may have further members that aren't given here. A pair of members is compared in the methods that have both. The methods disagree on it if two put it in opposite orders, each by more than any stated margin, and it's otherwise too close to tell if one is within that margin. Signs are counted likewise. A percentage is null where the mean size is within the margin. Agreement between methods doesn't show that they're right.", "quantities": [{"quantity": "the relaxation volume with the Fermi level tied to the conduction band's edge, in Å³", "methods_and_checks": ["Plane-wave PAW DFT, from supercells' stresses, with each method on its own lattice. Against measurements, and as a share of their mean size, HSE06 missed the volumes of 12 dopants in Si, Ge, GaAs and diamond by 20% on average, the pressure shifts of 16 levels in Si, Ge, GaAs and InP by 19%, and the traceless dipoles of 6 defects in Si and diamond by 26%, with every clear sign right. Most of those levels' shifts are largely the band's own. No other host was checked, and so no oxide or nitride."], "members": [{"member": "Ge on a site of Y", "HSE06": 0.8, "DD-r²SCAN": -0.1, "r²SCAN": -0.3}, {"member": "Hf on a site of Y", "note": "In the search this pair lay above its separated parts at every Fermi level, so it isn't bound, and would last only while they can't move.", "HSE06": 4.5, "DD-r²SCAN": 4.0, "r²SCAN": 3.5}, {"member": "Si on a site of Y", "HSE06": -1.5, "DD-r²SCAN": -2.3, "r²SCAN": -2.7}], "agreement": {"margin": 0.7, "all methods": {"on_each_member's_sign": {"agree": 2, "disagree": 0, "too_close_to_tell": 1}, "on_each_pair's_order": {"agree": 3, "disagree": 0}}, "DD-r²SCAN against HSE06": {"on_each_member's_sign": {"agree": 2, "disagree": 0, "too_close_to_tell": 1}, "on_each_pair's_order": {"agree": 3, "disagree": 0}, "mean_difference": -0.733, "mean_absolute_difference_as_percent_of_the_mean_size": 32.4, "mean_absolute_difference_in_changes_between_members_as_percent_of_their_mean_size": 6.7}, "r²SCAN against HSE06": {"on_each_member's_sign": {"agree": 2, "disagree": 0, "too_close_to_tell": 1}, "on_each_pair's_order": {"agree": 3, "disagree": 0}, "mean_difference": -1.1, "mean_absolute_difference_as_percent_of_the_mean_size": 48.5, "mean_absolute_difference_in_changes_between_members_as_percent_of_their_mean_size": 3.3}}}]}